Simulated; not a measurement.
{"formula": "FrGa3I8", "space_group": "C2/m", "property": "orbital make-up of the electronic states", "method": {"name": "r²SCAN+rVV10, with Löwdin's projections of the states", "program": "our DFT code", "known_error": "In our tests on 61 crystals, our DFT code and VASP agreed within 0.05 eV on a centre and 1 point on a share nine times in ten, but another choice of orbitals often changes a share by 10 to 60% of itself, and typically moves a centre by 0.1 eV, or by 0.3 for an early metal's d and 0.7 for a metal's p."}, "notes": ["Our DFT code projects the states on free atoms' orbitals, made orthogonal by Löwdin's method, and our own script averages over energy, so counts and shares are approximate.", "A shell's centre is the mean energy of the middle 80% of its filled states, over all its element's atoms, and its marks are the means around their 10% and 90% points. Its count includes its share of the bonds, so a formally empty shell has one too.", "Energies are from the valence-band top, and states are counted down to −17 eV. A shell may have gaps between its marks, so its centre is a mean and needn't be a level. Weight in a distant band can pull a mark far out, and the centre too.", "The shares of the highest filled and the lowest empty state are means over any states that are degenerate with them. Those within 0.3 eV can differ, since a flatter band nearby can outweigh that state.", "The rest of the states lies in shells that aren't named, such as most elements' outer s, or in no orbital, as between the atoms. Most metals' empty p shells aren't projected on, so their neighbours' counts and shares take in part of that weight.", "These states are calculated without spin–orbit coupling, which would split I 5p.", "The remaining notes are on the crystal's structure and ground state.", "Nearly all the compounds of Fr from which the hull is built are copies of like elements' compounds, so a missing competing phase is likelier than usual.", "The gap of a halide in r²SCAN+rVV10 is typically 25 to 35% too narrow, by our tests."], "values": {"filled_shells": {"Ga 4s": {"electrons_per_atom": 1.4, "centre_eV": -5.43, "lower_mark_eV": -11.4, "upper_mark_eV": -0.6}, "Ga 4p": {"electrons_per_atom": 1.6, "centre_eV": null, "lower_mark_eV": null, "upper_mark_eV": -2.0}, "I 5p": {"electrons_per_atom": 5.2, "centre_eV": -1.91, "lower_mark_eV": -4.0, "upper_mark_eV": -0.9}}, "shares_within_0.3_eV_of_the_valence_band_top_percent": {"I 5p": 69, "Ga 4s": 28, "Ga 4p": 1, "the rest": 2}, "shares_within_0.3_eV_of_the_conduction_band_bottom_percent": {"I 5p": 43, "Ga 4s": 36, "Ga 4p": 9, "the rest": 12}, "shares_of_the_highest_filled_state_percent": {"I 5p": 70, "Ga 4s": 28, "the rest": 2}, "shares_of_the_lowest_empty_state_percent": {"I 5p": 37, "Ga 4s": 33, "Ga 4p": 19, "the rest": 11}}, "structure": {"cell": {"a": 11.866, "b": 8.409, "c": 11.179, "beta": 100.93}, "sites": [["Fr", "2a", 0, 0, 0], ["Ga", "2c", 0, 0, 0.5], ["Ga", "4i", 0.416, 0, 0.7197], ["I", "4i", 0.2722, 0, 0.5198], ["I", "4i", 0.328, 0, 0.9121], ["I", "8j", 0.0498, 0.2572, 0.7255]], "relaxed_in": "r²SCAN+rVV10", "starting_structure": "a guess, made by putting other elements into another crystal's structure, with its cell estimated from like compounds, by learned potentials and a fit to DFT's volumes"}, "ground_state": {"method": "r²SCAN+rVV10", "program": "our DFT code", "energy_above_hull_meV_per_atom": 52, "magnetic_order": "none"}, "notes_on_the_results": {"notes": ["Part of Ga 4p lies far down, among the s bands, which pull its lower mark down to −12.2 eV, and can pull its centre too, which comes out at −5.16 eV, so neither is given as a value."]}, "run_times": {"this_property": ["Our DFT code, r²SCAN+rVV10 single point with density of states (12 atoms, 48 k-points, 320-point k-mesh for the density of states): 2.0 min on 16 vCPUs (Intel Xeon)."]}}